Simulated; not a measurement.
{"material": "P6₃/mmc InGaO₃(10-10) on P6₃/mmc YSF(0001)", "family": "junctions of semiconductors and insulators", "design": {"substrate": "YSF", "film": "InGaO3", "fit": 1}, "method": "One abrupt interface between two stoichiometric slabs in vacuum, at 0 K, with the film strained to the substrate. Indices are on the axes of each space group's standard setting. Each crystal was relaxed beforehand in r²SCAN+rVV10 in VASP. The learned potential PET-MAD ranked its faces and endings, and with D3 chose the arrangement, and but for magnetic metals and some other magnets set the film's thinning and inner displacements and each slab's far face, which DFT holds as they are. r²SCAN+rVV10 in our DFT code (PAW, 480 eV, dipole correction) relaxed up to 6 Å on each side of the interface, and the same atoms of each slab alone, for up to three pairs of endings. The values are those of the pair with the highest work of separation less the cost of its two cuts, which is the potential's less what the bare slabs gain in DFT. Band edges are those of the unstrained bulk crystals in HSE06, plus any spin–orbit shift from r²SCAN in VASP, lined up by the atoms' potentials in each slab's middle, and followed to the interface along any field there.", "check_against_measurements": {"summary": "The valence offsets were compared with published measurements on 103 pairs, whatever face was measured, and the conduction offsets on 40, many of them derived from measured gaps. They were 0.91 and 0.93 eV off (root mean square). Half of the valence offsets were within 0.38 eV, but 19 missed by over 1 eV, and the worst by 3.9 eV. Sorted afterwards, those with a face that is said to be made neutral by a partly filled plane, or with a warning of a field, did no better than predicting no change, and those with a gap of over 6 eV were about 1.2 eV off. The work and the dipole are unchecked. About a fifth of the library was added after this comparison: most of its magnets, ordered alloys and semimetals, every crystal of over 24 atoms, and those with Pr, Nd or a noble gas.", "properties": {"valence offset": {"bar": "missed, with a mean error in a change of 0.92 eV, against a bar of 0.35 and 1.76 for predicting no change", "least_change_taken_as_resolved": "0.95 eV"}, "conduction offset": {"bar": "missed, with a mean error in a change of 0.70 eV, against a bar of 0.35 and 1.42 for predicting no change", "least_change_taken_as_resolved": "0.95 eV"}}}, "warnings": ["Nothing tests how far the two crystals would react in time, or whether this interface could be grown. Other faces, endings or oxygen contents can give very different values."], "caution": "Some of these results are doubtful; see the notes after them.", "substrate": {"formula": "YSF", "space_group": "P6_3/mmc", "lattice_lengths_A": [4.027, 4.027, 16.708], "face": "(0001)", "cells_in_the_ending": 2, "outer_planes_before_relaxing": "YF₂, S₂ at 2.7 Å", "on_the_relaxed_bare_face": "each element's outermost atom lies at a depth of 0.0 Å for F, 1.4 Å for Y and 3.3 Å for S", "hse06_gap_eV": 3.53, "r2scan_rvv10_gap_without_spin_orbit_coupling_eV": 2.94, "spin_orbit_coupling_included": true, "bare_ionisation_energy_eV": 7.82, "bare_electron_affinity_eV": 4.29}, "film": {"formula": "InGaO3", "space_group": "P6_3/mmc", "lattice_lengths_A": [3.322, 3.322, 12.027], "face": "(10-10)", "cells_in_the_ending": 1, "outer_planes_before_relaxing": "GaO₂, In₂O₂ at 1.0 Å, GaO₂ at 1.9 Å, GaO₂ at 2.9 Å", "on_the_relaxed_bare_face": "each element's outermost atom lies at a depth of 0.0 Å for O, 0.3 Å for Ga and 0.9 Å for In", "note": "The lattice lengths are the unstrained crystal's, and the bare levels the strained film's.", "hse06_gap_eV": 3.3, "r2scan_rvv10_gap_without_spin_orbit_coupling_eV": 2.19, "spin_orbit_coupling_included": true, "bare_ionisation_energy_eV": 7.29, "bare_electron_affinity_eV": 3.99}, "fit": "2 cells of InGaO₃(10-10) on 6 of YSF(0001), with [1-210] along [10-10], in 84.2 Å² and 248 atoms; the film is strained by +5.0% and +0.4% in the plane and −2.7% along its normal", "values": {"valence_offset_eV": -1.26, "conduction_offset_eV": -1.49, "work_of_separation_J_per_m2": 1.08, "shortest_distance_across_A": 1.84, "interface_dipole_eV": -1.79, "alignment": "staggered (type II), with the lower conduction edge in InGaO₃ and the higher valence edge in YSF"}, "standard_errors": {}, "definitions": {"valence_offset_eV": "The film's valence edge less the substrate's.", "conduction_offset_eV": "The film's conduction edge less the substrate's.", "work_of_separation_J_per_m2": "The energy to part the interface into two relaxed slabs, with the film still strained.", "shortest_distance_across_A": "The shortest distance between an atom of the substrate and one of the film.", "interface_dipole_eV": "How far joining raises the film's levels against the substrate's, from where a common vacuum level puts them."}, "search": ["the learned potential PET-MAD, with D3's dispersion, relaxed 32 placings, and has a work of separation of 1.07 J/m² for this one", "YSF(0001) is made neutral by a partly filled outer plane, and ends, before relaxing and in 2 cells of its face, in YF₂, S₂ at 2.7 Å", "InGaO₃ ends, before relaxing and in one cell of its face, in GaO₂, In₂O₂ at 1.0 Å, GaO₂ at 1.9 Å, GaO₂ at 2.9 Å"], "other_endings": [], "bonding": "shortest distance across 1.84 Å (Ga–F, the film's atom first); contacts within 1.17 times their covalent radii and 0.7 Å of both atoms' shortest: Ga–F 2.4 per nm² at 1.84–2.08 Å, In–F 3.6 per nm² at 2.17–2.31 Å, O–Y 4.7 per nm² at 2.25–2.43 Å", "structure": {"cell_A": [[-6.04, 3.487, 0.0], [-6.04, -10.462, 0.0], [0.0, 0.0, 60.48]], "symbols": "F Y F S S Y Y S S Y F F Y F F S S Y Y S S Y F F Y F F S S Y Y S S Y F F F Y F S S Y Y S S Y F F Y F F S S Y Y S S Y F F Y F F S S Y Y S S Y F F F Y F S S Y Y S S Y F F Y F F S S Y Y S S Y F F Y F F S S Y Y S S Y F F Ga O O In In O O Ga O O Ga O O In In O O Ga O O Ga O O In In O O Ga O O Ga O O In In O O Ga O O Ga O O In In O O Ga O O Ga O O In In O O Ga O O Ga O O In In O O Ga O O Ga O O In In O O Ga O O Ga O O In In O O Ga O O Ga O O In In O O Ga O O Ga O O In In O O Ga O O Ga O O In In O O Ga O O Ga O O In In O O Ga O O Ga O O In In O O Ga O O", "substrate_atoms": 108, "positions_from_the_learned_potential_A": [[-4.27, -6.83, 7.73], [-8.29, -2.2, 8.03], [-6.25, -1.02, 7.66], [-6.01, -5.83, 10.6], [-8.06, -2.32, 10.54], [-4.08, -6.94, 12.06], [-5.98, -3.52, 11.98], [-4.03, -4.65, 13.46], [-6.04, -1.16, 13.46], [-4.03, -4.65, 16.2], [-4.03, -6.97, 16.2], [-6.04, -5.81, 16.2], [-6.04, -1.16, 16.2], [-6.04, -3.49, 16.2], [-8.05, -2.32, 16.2], [-4.03, -4.65, 18.93], [-6.04, -1.16, 18.93], [-4.03, -6.97, 20.37], [-6.04, -3.49, 20.37], [-6.04, -5.81, 21.82], [-8.05, -2.32, 21.82], [-6.04, -5.81, 24.55], [-4.03, -6.97, 24.55], [-4.03, -4.65, 24.55], [-8.05, -2.32, 24.55], [-6.04, -3.49, 24.55], [-6.04, -1.16, 24.55], [-6.03, -5.83, 27.22], [-8.06, -2.28, 27.32], [-10.05, -3.54, 28.71], [-6.06, -3.57, 28.73], [-4.19, -4.83, 30.29], [-6.02, -1.28, 30.29], [-5.82, -1.61, 33.05], [-5.65, -3.97, 32.97], [-7.88, -2.27, 33.38], [-2.26, -3.34, 7.73], [-6.28, 1.29, 8.03], [-10.28, -7.99, 7.66], [-4.0, -2.34, 10.6], [-6.05, 1.17, 10.54], [-2.07, -3.46, 12.06], [-3.97, -0.04, 11.98], [-2.01, -1.16, 13.46], [-4.03, 2.32, 13.46], [-2.01, -1.16, 16.2], [-2.01, -3.49, 16.2], [-4.03, -2.32, 16.2], [-4.03, 2.32, 16.2], [-4.03, -0.0, 16.2], [-6.04, 1.16, 16.2], [-2.01, -1.16, 18.93], [-4.03, 2.32, 18.93], [-2.01, -3.49, 20.37], [-4.03, -0.0, 20.37], [-4.03, -2.32, 21.82], [-6.04, 1.16, 21.82], [-4.03, -2.32, 24.55], [-2.01, -3.49, 24.55], [-2.01, -1.16, 24.55], [-6.04, 1.16, 24.55], [-4.03, -0.0, 24.55], [-4.03, 2.32, 24.55], [-3.99, -2.45, 27.32], [-6.18, 1.05, 27.33], [-2.08, -3.55, 28.99], [-4.08, -0.09, 28.68], [-2.06, -1.09, 30.28], [-4.02, 2.19, 30.12], [-2.41, 1.05, 32.12], [-3.75, -0.62, 33.04], [-6.29, 0.5, 33.25], [-6.28, -10.32, 7.73], [-10.3, -5.68, 8.03], [-8.26, -4.51, 7.66], [-1.99, 1.14, 10.6], [-10.08, -5.81, 10.54], [-0.05, 0.03, 12.06], [-8.0, -7.01, 11.98], [-6.04, -8.14, 13.46], [-8.05, -4.65, 13.46], [-6.04, -8.14, 16.2], [0.0, 0.0, 16.2], [-8.05, -9.3, 16.2], [-8.05, -4.65, 16.2], [-8.05, -6.97, 16.2], [-10.07, -5.81, 16.2], [-6.04, -8.14, 18.93], [-8.05, -4.65, 18.93], [0.0, 0.0, 20.37], [-8.05, -6.97, 20.37], [-8.05, -9.3, 21.82], [-10.07, -5.81, 21.82], [-8.05, -9.3, 24.55], [0.0, 0.0, 24.55], [-6.04, -8.14, 24.55], [-10.07, -5.81, 24.55], [-8.05, -6.97, 24.55], [-8.05, -4.65, 24.55], [-2.05, 1.04, 27.23], [-10.16, -5.85, 27.24], [-6.07, 3.4, 28.74], [-8.12, -7.02, 28.57], [-6.12, -8.09, 29.95], [-8.02, -4.76, 30.14], [-6.3, -5.96, 32.11], [-6.31, -8.58, 32.49], [-8.23, -7.08, 32.21], [-3.25, -3.15, 52.51], [-4.16, -4.73, 52.82], [-2.34, -1.57, 52.82], [-9.18, -2.96, 51.83], [-6.38, 1.89, 51.82], [-10.8, -5.78, 51.52], [-7.78, -0.54, 51.72], [-6.27, -8.39, 50.92], [-5.2, -6.53, 51.05], [-1.3, 0.22, 51.05], [-7.78, -0.54, 49.83], [-8.76, -2.22, 49.84], [-6.81, 1.14, 49.84], [-4.79, -5.81, 49.03], [-1.72, -0.5, 49.02], [-6.27, -8.39, 48.96], [-3.25, -3.16, 49.07], [-10.8, -5.77, 48.08], [-9.82, -4.07, 48.12], [-5.75, 2.99, 48.12], [-3.25, -3.16, 47.2], [-4.25, -4.85, 47.14], [-2.26, -1.46, 47.13], [-9.29, -3.16, 46.23], [-6.27, 2.07, 46.22], [-10.8, -5.77, 46.14], [-7.78, -0.54, 46.31], [-6.27, -8.39, 45.26], [-5.28, -6.69, 45.32], [-1.23, 0.38, 45.31], [-7.78, -0.54, 44.4], [-8.78, -2.24, 44.34], [-6.79, 1.16, 44.33], [-4.76, -5.77, 43.43], [-1.74, -0.54, 43.42], [-6.27, -8.39, 43.34], [-3.25, -3.15, 43.52], [-7.78, -7.52, 42.46], [-6.79, -5.82, 42.52], [-2.74, 1.25, 42.51], [-3.25, -3.16, 41.6], [-4.25, -4.85, 41.54], [-2.26, -1.46, 41.54], [-9.29, -3.16, 40.63], [-6.27, 2.07, 40.63], [-10.8, -5.77, 40.54], [-7.78, -0.54, 40.72], [-6.27, -8.39, 39.66], [-5.28, -6.69, 39.72], [-1.23, 0.38, 39.72], [-7.81, -0.53, 38.81], [-8.78, -2.26, 38.73], [-6.82, 1.17, 38.71], [-4.74, -5.78, 37.82], [-1.74, -0.53, 37.85], [-6.19, -8.43, 37.76], [-3.31, -3.18, 37.93], [-7.67, -7.52, 36.97], [-6.75, -5.78, 36.93], [-2.69, 1.3, 37.03], [-3.33, -3.13, 36.01], [-4.19, -4.89, 35.83], [-2.48, -1.36, 35.97], [-9.26, -3.22, 34.85], [-6.59, 1.75, 35.01], [-10.48, -5.89, 34.94], [-7.66, -0.24, 35.47], [-6.04, -8.63, 34.31], [-5.13, -6.77, 33.89], [-1.16, 0.18, 34.09], [-6.27, -1.41, 52.51], [-7.18, -2.99, 52.82], [-5.36, 0.17, 52.82], [-6.16, -4.71, 51.83], [-3.36, 0.15, 51.82], [-7.78, -7.52, 51.52], [-4.76, -2.28, 51.72], [-9.29, -6.64, 50.92], [-8.22, -4.79, 51.05], [-4.32, 1.96, 51.05], [-4.76, -2.28, 49.83], [-5.74, -3.97, 49.84], [-3.79, -0.6, 49.84], [-7.81, -4.07, 49.03], [-4.74, 1.24, 49.02], [-9.29, -6.64, 48.96], [-6.27, -1.41, 49.07], [-7.78, -7.52, 48.08], [-6.8, -5.81, 48.12], [-2.73, 1.24, 48.12], [-6.27, -1.41, 47.2], [-7.27, -3.11, 47.14], [-5.28, 0.28, 47.13], [-6.27, -4.9, 46.23], [-3.25, 0.33, 46.22], [-7.78, -7.52, 46.14], [-4.76, -2.28, 46.31], [-9.29, -6.64, 45.26], [-8.3, -4.95, 45.32], [-4.25, 2.12, 45.31], [-4.76, -2.28, 44.4], [-5.76, -3.98, 44.34], [-3.77, -0.59, 44.33], [-7.78, -4.03, 43.43], [-4.76, 1.2, 43.42], [-9.29, -6.64, 43.34], [-6.27, -1.41, 43.52], [-10.8, -5.77, 42.46], [-9.81, -4.08, 42.52], [-5.76, 2.99, 42.51], [-6.27, -1.41, 41.6], [-7.27, -3.11, 41.54], [-5.28, 0.28, 41.54], [-6.27, -4.9, 40.63], [-3.25, 0.33, 40.63], [-7.78, -7.52, 40.54], [-4.76, -2.28, 40.72], [-9.29, -6.64, 39.66], [-8.3, -4.95, 39.72], [-4.25, 2.12, 39.72], [-4.77, -2.29, 38.83], [-5.77, -4.0, 38.72], [-3.79, -0.57, 38.74], [-7.83, -4.06, 37.83], [-4.77, 1.22, 37.83], [-9.24, -6.62, 37.75], [-6.27, -1.4, 37.99], [-10.74, -5.84, 36.87], [-9.84, -4.07, 36.82], [-5.78, 2.95, 36.81], [-6.34, -1.38, 36.13], [-7.39, -3.11, 35.94], [-5.16, 0.34, 35.89], [-6.18, -4.71, 35.1], [-3.15, 0.46, 35.12], [-7.47, -7.69, 35.11], [-5.02, -2.36, 35.12], [-8.9, -6.77, 34.15], [-7.88, -5.2, 33.91], [-3.6, 2.01, 33.75]], "relaxed_positions_A": [[-4.27, -6.83, 7.73], [-8.29, -2.2, 8.03], [-6.25, -1.02, 7.66], [-6.01, -5.83, 10.6], [-8.06, -2.32, 10.54], [-4.08, -6.94, 12.06], [-5.98, -3.52, 11.98], [-4.03, -4.65, 13.46], [-6.04, -1.16, 13.46], [-4.03, -4.65, 16.2], [-4.03, -6.97, 16.2], [-6.04, -5.81, 16.2], [-6.04, -1.16, 16.2], [-6.04, -3.49, 16.2], [-8.05, -2.32, 16.2], [-4.03, -4.65, 18.93], [-6.04, -1.16, 18.93], [-4.03, -6.97, 20.37], [-6.04, -3.49, 20.37], [-6.04, -5.81, 21.82], [-8.05, -2.32, 21.82], [-6.04, -5.81, 24.55], [-4.03, -6.97, 24.55], [-4.03, -4.65, 24.55], [-8.05, -2.32, 24.55], [-6.04, -3.49, 24.55], [-6.04, -1.16, 24.55], [-5.94, -5.8, 27.23], [-7.96, -2.24, 27.33], [-9.94, -3.51, 28.66], [-5.99, -3.52, 28.73], [-4.09, -4.81, 30.3], [-5.95, -1.25, 30.29], [-5.86, -1.61, 33.05], [-5.79, -4.01, 32.97], [-7.93, -2.2, 33.43], [-2.26, -3.34, 7.73], [-6.28, 1.29, 8.03], [-10.28, -7.99, 7.66], [-4.0, -2.34, 10.6], [-6.05, 1.17, 10.54], [-2.07, -3.46, 12.06], [-3.97, -0.04, 11.98], [-2.01, -1.16, 13.46], [-4.03, 2.32, 13.46], [-2.01, -1.16, 16.2], [-2.01, -3.49, 16.2], [-4.03, -2.32, 16.2], [-4.03, 2.32, 16.2], [-4.03, 0.0, 16.2], [-6.04, 1.16, 16.2], [-2.01, -1.16, 18.93], [-4.03, 2.32, 18.93], [-2.01, -3.49, 20.37], [-4.03, 0.0, 20.37], [-4.03, -2.32, 21.82], [-6.04, 1.16, 21.82], [-4.03, -2.32, 24.55], [-2.01, -3.49, 24.55], [-2.01, -1.16, 24.55], [-6.04, 1.16, 24.55], [-4.03, 0.0, 24.55], [-4.03, 2.32, 24.55], [-3.92, -2.41, 27.34], [-6.09, 1.1, 27.35], [-1.99, -3.5, 28.97], [-4.0, -0.05, 28.69], [-1.98, -1.04, 30.3], [-3.92, 2.25, 30.14], [-2.38, 1.09, 32.15], [-3.8, -0.55, 33.02], [-6.36, 0.5, 33.3], [-6.28, -10.32, 7.73], [-10.3, -5.68, 8.03], [-8.26, -4.51, 7.66], [-1.99, 1.14, 10.6], [-10.08, -5.81, 10.54], [-0.05, 0.03, 12.06], [-8.0, -7.01, 11.98], [-6.04, -8.14, 13.46], [-8.05, -4.65, 13.46], [-6.04, -8.14, 16.2], [0.0, 0.0, 16.2], [-8.05, -9.3, 16.2], [-8.05, -4.65, 16.2], [-8.05, -6.97, 16.2], [-10.07, -5.81, 16.2], [-6.04, -8.14, 18.93], [-8.05, -4.65, 18.93], [0.0, 0.0, 20.37], [-8.05, -6.97, 20.37], [-8.05, -9.3, 21.82], [-10.07, -5.81, 21.82], [-8.05, -9.3, 24.55], [0.0, 0.0, 24.55], [-6.04, -8.14, 24.55], [-10.07, -5.81, 24.55], [-8.05, -6.97, 24.55], [-8.05, -4.65, 24.55], [-1.96, 1.07, 27.25], [-10.07, -5.84, 27.25], [-5.99, 3.43, 28.76], [-8.02, -6.99, 28.55], [-6.01, -8.04, 29.96], [-7.93, -4.75, 30.16], [-6.06, -6.03, 31.93], [-6.2, -8.72, 32.49], [-8.01, -7.04, 32.36], [-3.3, -3.12, 52.52], [-4.21, -4.71, 52.82], [-2.39, -1.55, 52.82], [-9.23, -2.94, 51.83], [-6.43, 1.92, 51.83], [-10.86, -5.76, 51.53], [-7.83, -0.51, 51.72], [-6.32, -8.36, 50.92], [-5.25, -6.5, 51.06], [-1.35, 0.24, 51.05], [-7.83, -0.51, 49.83], [-8.81, -2.2, 49.85], [-6.86, 1.17, 49.85], [-4.84, -5.78, 49.03], [-1.77, -0.48, 49.03], [-6.32, -8.36, 48.97], [-3.3, -3.13, 49.07], [-10.85, -5.75, 48.09], [-9.87, -4.04, 48.12], [-5.8, 3.01, 48.12], [-3.3, -3.13, 47.2], [-4.3, -4.83, 47.14], [-2.31, -1.43, 47.14], [-9.34, -3.13, 46.23], [-6.32, 2.1, 46.23], [-10.85, -5.75, 46.14], [-7.83, -0.51, 46.32], [-6.32, -8.36, 45.26], [-5.33, -6.67, 45.32], [-1.28, 0.4, 45.32], [-7.83, -0.51, 44.4], [-8.83, -2.21, 44.35], [-6.84, 1.18, 44.34], [-4.81, -5.75, 43.43], [-1.79, -0.52, 43.43], [-6.32, -8.36, 43.34], [-3.3, -3.13, 43.52], [-7.83, -7.49, 42.46], [-6.84, -5.8, 42.52], [-2.79, 1.27, 42.52], [-3.3, -3.13, 41.6], [-4.3, -4.83, 41.55], [-2.31, -1.43, 41.54], [-9.34, -3.13, 40.64], [-6.32, 2.1, 40.63], [-10.85, -5.75, 40.55], [-7.83, -0.51, 40.72], [-6.32, -8.36, 39.66], [-5.33, -6.67, 39.73], [-1.28, 0.4, 39.72], [-7.86, -0.5, 38.8], [-8.82, -2.23, 38.74], [-6.88, 1.2, 38.73], [-4.78, -5.74, 37.82], [-1.81, -0.5, 37.84], [-6.26, -8.41, 37.77], [-3.38, -3.16, 37.94], [-7.74, -7.5, 36.97], [-6.81, -5.79, 36.97], [-2.76, 1.33, 37.0], [-3.42, -3.11, 36.0], [-4.28, -4.86, 35.83], [-2.56, -1.34, 35.98], [-9.29, -3.24, 34.87], [-6.67, 1.76, 35.03], [-10.65, -5.91, 34.98], [-7.73, -0.22, 35.53], [-6.15, -8.6, 34.32], [-5.24, -6.7, 33.91], [-1.28, 0.23, 34.14], [-6.32, -1.38, 52.52], [-7.23, -2.96, 52.82], [-5.41, 0.19, 52.82], [-6.21, -4.68, 51.83], [-3.41, 0.17, 51.83], [-7.84, -7.5, 51.53], [-4.81, -2.26, 51.72], [-9.34, -6.62, 50.92], [-8.27, -4.76, 51.06], [-4.37, 1.99, 51.05], [-4.81, -2.26, 49.83], [-5.79, -3.94, 49.85], [-3.84, -0.57, 49.85], [-7.86, -4.04, 49.03], [-4.79, 1.26, 49.03], [-9.34, -6.62, 48.97], [-6.32, -1.39, 49.07], [-7.83, -7.49, 48.09], [-6.85, -5.78, 48.12], [-2.78, 1.27, 48.12], [-6.32, -1.39, 47.2], [-7.32, -3.08, 47.14], [-5.33, 0.31, 47.14], [-6.32, -4.87, 46.23], [-3.3, 0.36, 46.23], [-7.83, -7.49, 46.14], [-4.81, -2.25, 46.32], [-9.34, -6.62, 45.26], [-8.35, -4.92, 45.32], [-4.3, 2.15, 45.32], [-4.81, -2.26, 44.4], [-5.81, -3.95, 44.35], [-3.82, -0.56, 44.34], [-7.83, -4.0, 43.43], [-4.81, 1.23, 43.43], [-9.34, -6.62, 43.34], [-6.32, -1.38, 43.52], [-10.85, -5.75, 42.46], [-9.86, -4.05, 42.52], [-5.81, 3.02, 42.52], [-6.32, -1.39, 41.6], [-7.32, -3.08, 41.55], [-5.33, 0.31, 41.54], [-6.32, -4.87, 40.64], [-3.3, 0.36, 40.63], [-7.83, -7.49, 40.55], [-4.81, -2.25, 40.72], [-9.34, -6.62, 39.66], [-8.35, -4.92, 39.73], [-4.3, 2.15, 39.72], [-4.82, -2.26, 38.83], [-5.82, -3.97, 38.74], [-3.84, -0.54, 38.75], [-7.87, -4.03, 37.83], [-4.83, 1.24, 37.83], [-9.31, -6.61, 37.76], [-6.31, -1.36, 37.99], [-10.81, -5.82, 36.89], [-9.89, -4.04, 36.85], [-5.86, 2.97, 36.85], [-6.4, -1.38, 36.12], [-7.37, -3.11, 35.97], [-5.23, 0.38, 35.9], [-6.29, -4.85, 35.06], [-3.27, 0.45, 35.09], [-7.53, -7.6, 35.11], [-5.02, -2.26, 35.09], [-9.02, -6.72, 34.16], [-8.21, -5.05, 34.15], [-3.65, 2.06, 33.73]], "largest_force_eV_per_A": 0.066}, "notes_on_the_results": {"warnings": ["YSF's bare levels, and so the dipole, are those of its partly filled plane, and may be far from a real surface's. So may the line-up, where the crystals hardly bond.", "The joined cell has rearranged, moving an atom of Y in YSF by 2.6 Å, and another search could end elsewhere.", "The crystals have begun to react or mix, and the values include that. These atoms have lost at least half of their shortest bonds to their own crystal, and are bonded to the other: 1 F of YSF (from Y to In).", "Alone, the slab of YSF has rearranged, moving an atom of F by 2.9 Å. Its bare levels are that slab's, and the work is measured against it."]}, "run_times": ["structure search with the learned potential PET-MAD and D3 (248 atoms): 1,135 s on 16 vCPUs (AMD EPYC).", "r²SCAN+rVV10 potentials and edges of a bulk crystal in our DFT code, 2 runs (10 to 12 atoms): 6 to 7 s each on 16 vCPUs (AMD EPYC).", "HSE06 band edges of a bulk crystal in our DFT code, 2 runs (10 to 12 atoms): 8 to 9 s each on 16 vCPUs (AMD EPYC).", "r²SCAN+rVV10 relaxation of a slab in our DFT code, 3 runs (108 to 248 atoms): 122 to 1,601 s each on 16 vCPUs (Intel Xeon).", "r²SCAN+rVV10 single point of a slab in our DFT code, 3 runs (108 to 248 atoms): 82 to 389 s each on 16 vCPUs (AMD EPYC, Intel Xeon)."]}